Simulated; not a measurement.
{"property": "how strain changes a point defect's energies", "host": "polar Hf0.5Zr0.5O2 with its cations ordered", "formula": "HfZrO4", "defect": "Al on a site of Zr paired with Ta on a site of Hf", "symbol": "Al_Zr–Ta_Hf", "method": "Plane-wave PAW DFT, in a supercell of 144 sites with one k-point away from Γ, Gaussian smearing of 0.01 eV and no symmetry, at 0 K and without vibrations, dispersion or spin–orbit coupling. Each charge starts from its own lowest site, structure and spin, which a search of many sites, rebonded shapes and random moves had found in r²SCAN and HSE06, without strain and with an older build. HSE06 relaxed the atoms to 0.005 eV/Å without strain, and to 0.01 at each strain of the series. DD-r²SCAN and r²SCAN each moved the atoms again, without strain. Each method has its own lattice and elastic constants, and its cutoff's middle is 510 eV in HSE06, 570 eV in DD-r²SCAN and 570 eV in r²SCAN. DD-r²SCAN is a dielectric-dependent global hybrid on r²SCAN, whose 20.5% of exact exchange is the inverse of r²SCAN's optical permittivity. Each relaxed cell was searched for lower electronic states, with an open shell's net spin held. A strained one starts from the unstrained structure and magnetic order, so another form may come lower under strain. Dipoles come from the stress less the perfect supercell's, averaged over the defect's own symmetry. Charged formation energies have Kumagai and Oba's correction, with r²SCAN's static permittivity and its slope in the strain. Their dipoles take the band edge's own slope, in place of the program's estimated offset.", "known_error": "Against measurements, and as a share of their mean size, HSE06 missed the volumes of 12 dopants in Si, Ge, GaAs and diamond by 20% on average, the pressure shifts of 16 levels in Si, Ge, GaAs and InP by 19%, and the traceless dipoles of 6 defects in Si and diamond by 26%, with every clear sign right. Most of those levels' shifts are largely the band's own. No other host was checked, and so no oxide or nitride.", "definitions": "Strain and stress are positive in tension. The conventional cell's a lies along x and its b in the plane of x and y, and tensors are listed as xx, yy, zz, yz, xz and xy. The elastic dipole is minus the formation energy's slope in the strain, with the atoms' chemical potentials fixed. The relaxation volume is that energy's slope in the pressure, where 1 Å³ is 6.24 meV/GPa. It's the crystal's change of volume at a fixed number of sites. An atom's listed neighbours are only its nearest, and may leave out bonds that are over about a tenth longer. A charged defect's values depend on where its electrons go, and have the Fermi level tied to the valence band's top unless they name the conduction band. Where a strain splits either edge, dipoles and slopes take its mean, while the series takes the highest valence state and the lowest conduction one. Under biaxial strain the crystal is a film on the named plane with a free face, and under uniaxial stress a bar along the named direction with free sides, both by linear elasticity. The values hold only for the printed form and its copies under the host's symmetry. Any form on an unlike site or along an unlike bond wasn't strained, though it can lie close in energy and have slopes of the other sign.", "notes": ["By the search it can also take the charge -5, -4, -3, +1 and +2, at which it wasn't strained.", "All the methods share a supercell and k-point that needn't have the host's symmetry. Where an unpaired electron has nearly equal orbitals to choose from, that can pick one or turn the dipole."], "host_crystal": {"space_group": "Pc", "a_b_c_Å": {"HSE06": [5.256, 5.046, 5.072], "DD-r²SCAN": [5.242, 5.034, 5.059], "r²SCAN": [5.265, 5.051, 5.078]}, "β_in_HSE06_degrees": 90.2, "volume_per_atom_Å3": {"HSE06": 11.21, "DD-r²SCAN": 11.13, "r²SCAN": 11.25}, "bulk_modulus_GPa": {"HSE06": 215, "DD-r²SCAN": 227, "r²SCAN": 214}, "elastic_constants_in_HSE06_GPa": {"C11": 370, "C12": 141, "C13": 105, "C22": 415, "C23": 132, "C25": 3, "C33": 406, "C35": 3, "C44": 95, "C46": -2, "C55": 88, "C66": 130}, "band_gap_eV": {"HSE06": 5.63, "DD-r²SCAN": 6.36, "r²SCAN": 4.47}, "gap_under_pressure_meV_per_GPa": {"HSE06": 10.9, "DD-r²SCAN": 13.5, "r²SCAN": 13.0}, "dipole_to_add_per_unit_charge_for_the_conduction_band_in_HSE06_eV": [-0.3, 3.6, 4.3, 0.0, 0.6, 0.0]}, "states": [{"charge": 0, "net_spin_μB": 0, "structure_in_HSE06": {"point_group_within_0.1_Å": "1", "in_words": "One Al has 6 O at 1.90 to 2.10 Å, and lies 0.28 Å from a site of Zr, which in the perfect crystal has 7 neighbours at a mean 2.16 Å. One Ta has 7 O at 1.93 to 2.24 Å, and lies on a site of Hf, which in the perfect crystal has 7 neighbours at a mean 2.15 Å. The host's other largest moves are O by 0.35 Å.", "nearest_atoms_Å": ["Al -1.59 -0.08 1.36", "Ta 1.59 0.08 -1.36", "O -1.99 -0.97 2.99", "O -0.59 -1.48 0.53", "O 0.71 -1.51 -2.01", "O 0.44 1.18 -0.27", "O -3.15 -0.96 0.53", "O 2.54 1.36 -2.58", "O -0.14 0.96 2.29", "O -2.26 1.25 -0.01", "O 2.07 -0.91 0.36", "O 3.29 -0.93 -2.04", "O -2.69 1.35 2.46", "O 2.91 1.36 -0.10", "O -0.01 1.00 -2.63"]}, "Bader_charges_and_volumes_in_HSE06": "Al +2.59 e and 3.6 Å³; Ta +3.11 e and 8.9 Å³; the perfect host's Hf +2.78 e and 9.7 Å³; the perfect host's O -1.38 e and 11.9 Å³; the perfect host's Zr +2.74 e and 9.8 Å³", "elastic_dipole_eV": {"HSE06": [-3.5, -13.3, -9.7, -4.3, -4.1, 3.5], "DD-r²SCAN": [-4.9, -14.2, -10.2, -4.6, -4.3, 3.6], "r²SCAN": [-3.9, -12.9, -9.5, -4.4, -4.0, 3.6]}, "relaxation_volume_Å3": {"HSE06": -6.2, "DD-r²SCAN": -6.6, "r²SCAN": -6.3}, "slopes_of_the_formation_energy": {"meV_per_%_of_biaxial_strain": {"(0 0 1)": {"HSE06": 111, "DD-r²SCAN": 128, "r²SCAN": 111}}, "meV_per_%_of_strain_under_uniaxial_stress": {"[1 0 0]": {"HSE06": -19, "DD-r²SCAN": -11, "r²SCAN": -15}}}}, {"charge": -1, "net_spin_μB": 1, "structure_in_HSE06": {"point_group_within_0.04_Å": "1", "in_words": "One Al has 5 O at 1.82 to 2.06 Å, and lies 0.43 Å from a site of Zr, which in the perfect crystal has 7 neighbours at a mean 2.16 Å. One Ta has 7 O at 2.01 to 2.27 Å, and lies on a site of Hf, which in the perfect crystal has 7 neighbours at a mean 2.15 Å. The largest moments, in μB, are 0.69 on Ta.", "nearest_atoms_Å": ["Ta 0.23 1.28 -1.42", "Al -0.23 -1.28 1.42", "O -0.69 -2.09 2.98", "O 0.71 -2.59 0.47", "O -1.79 -1.93 0.46", "O 1.17 -0.17 2.22", "O -1.27 0.54 -0.29", "O 1.56 0.14 -0.35", "O -0.69 2.98 -2.15", "O -1.35 0.21 2.28", "O 0.72 2.37 0.30", "O 1.28 -0.06 -2.75", "O 1.93 2.35 -2.22", "O -1.35 0.33 -2.76"]}, "Bader_charges_and_volumes_in_HSE06": "Al +2.58 e and 3.8 Å³; Ta +2.70 e and 10.4 Å³", "elastic_dipole_eV": {"HSE06": [-7.7, -8.1, -5.1, -5.3, -3.0, -1.1], "DD-r²SCAN": [-8.0, -8.5, -5.2, -5.5, -3.1, -1.1], "r²SCAN": [-8.2, -8.3, -5.0, -5.3, -2.9, -1.1]}, "relaxation_volume_Å3": {"HSE06": -5.1, "DD-r²SCAN": -5.0, "r²SCAN": -5.3}, "relaxation_volume_with_the_Fermi_level_at_the_conduction_band_Å3": {"HSE06": -6.9, "DD-r²SCAN": -7.2, "r²SCAN": -7.4}, "slopes_of_the_formation_energy": {"meV_per_%_of_biaxial_strain": {"(0 0 1)": {"HSE06": 129, "DD-r²SCAN": 134, "r²SCAN": 135}}, "meV_per_%_of_strain_under_uniaxial_stress": {"[1 0 0]": {"HSE06": 46, "DD-r²SCAN": 46, "r²SCAN": 49}}}}, {"charge": -2, "net_spin_μB": 0, "structure_in_HSE06": {"point_group_within_0.1_Å": "1", "in_words": "One Al has 6 O at 1.90 to 2.03 Å, and lies 0.34 Å from a site of Zr, which in the perfect crystal has 7 neighbours at a mean 2.16 Å. One Ta has 6 O at 1.97 to 2.19 Å, and lies 0.46 Å from a site of Hf, which in the perfect crystal has 7 neighbours at a mean 2.15 Å. The host's other largest moves are O by 0.31 Å.", "nearest_atoms_Å": ["Al -0.45 1.25 1.25", "Ta 0.45 -1.25 -1.25", "O -0.80 0.30 2.85", "O 0.54 -0.17 0.40", "O -2.00 0.35 0.43", "O 1.02 2.24 2.12", "O -1.51 2.60 2.29", "O -1.11 2.55 -0.17", "O 1.80 -0.18 -2.44", "O -0.70 0.23 -2.19", "O 1.16 -2.63 -2.69", "O 1.28 -2.88 -0.16", "O -1.21 -2.32 -0.31", "O 1.57 2.50 -0.42"]}, "Bader_charges_and_volumes_in_HSE06": "Al +2.59 e and 3.5 Å³; Ta +2.40 e and 11.8 Å³", "elastic_dipole_eV": {"HSE06": [1.2, 2.3, 1.7, -2.0, -5.3, 4.8], "DD-r²SCAN": [0.5, 2.5, 1.9, -2.0, -6.0, 4.9], "r²SCAN": [0.8, 2.2, 2.0, -1.9, -5.3, 4.8]}, "relaxation_volume_Å3": {"HSE06": 1.3, "DD-r²SCAN": 1.2, "r²SCAN": 1.3}, "relaxation_volume_with_the_Fermi_level_at_the_conduction_band_Å3": {"HSE06": -2.2, "DD-r²SCAN": -3.1, "r²SCAN": -2.9}, "slopes_of_the_formation_energy": {"meV_per_%_of_biaxial_strain": {"(0 0 1)": {"HSE06": -25, "DD-r²SCAN": -18, "r²SCAN": -18}}, "meV_per_%_of_strain_under_uniaxial_stress": {"[1 0 0]": {"HSE06": -2, "DD-r²SCAN": 7, "r²SCAN": 3}}}}], "levels": [{"transition": "(0/-1)", "notes": ["These charges' lowest forms are different centres, on unlike sites, along unlike axes or with their parts exchanged. So this level and its shifts hold only if the defect can move from one to the other."], "above_the_valence_band_eV": {"HSE06": 4.94, "DD-r²SCAN": 5.27, "r²SCAN": 4.18}, "growth_of_its_distance_from_the_valence_band_meV_per_GPa": {"HSE06": 7, "DD-r²SCAN": 10, "r²SCAN": 6}, "growth_of_its_distance_from_the_conduction_band_meV_per_GPa": {"HSE06": 4, "DD-r²SCAN": 3, "r²SCAN": 7}}, {"transition": "(-1/-2)", "notes": ["These charges' lowest forms are different centres, on unlike sites, along unlike axes or with their parts exchanged. So this level and its shifts hold only if the defect can move from one to the other."], "above_the_valence_band_eV": {"HSE06": 5.21, "DD-r²SCAN": 5.74, "r²SCAN": 4.37}, "growth_of_its_distance_from_the_valence_band_meV_per_GPa": {"HSE06": 40, "DD-r²SCAN": 39, "r²SCAN": 41}, "growth_of_its_distance_from_the_conduction_band_meV_per_GPa": {"HSE06": -29, "DD-r²SCAN": -25, "r²SCAN": -28}}], "agreement_of_the_methods": "Each of the defect's volumes and slopes has 3 methods. Of the 14 that aren't close to zero, they agree on every sign, and their range is a median 12% of the largest size. They agree on the order of the charges' volumes.", "series_in_HSE06": {"hydrostatic_pressure": {"volume_change_%": [-1.5, 0.0, 1.5], "pressure_GPa": [3.38, 0.0, -3.06], "band_gap_eV": [5.668, 5.627, 5.598], "charge_0": {"change_in_formation_energy_meV": [-136, 0, 110], "mean_distance_from_Al_to_its_6_nearest_O_Å": [1.983, 1.989, 1.995], "mean_distance_from_Ta_to_its_5_nearest_O_Å": [1.997, 1.997, 1.997]}, "charge_-1": {"change_in_formation_energy_meV": [-108, 0, 98], "mean_distance_from_Al_to_its_4_nearest_O_Å": [1.892, 1.898, 1.904], "mean_distance_from_Ta_to_its_6_nearest_O_Å": [2.084, 2.091, 2.097]}, "charge_-2": {"change_in_formation_energy_meV": [15, 0, -26], "mean_distance_from_Al_to_its_6_nearest_O_Å": [1.963, 1.968, 1.973], "mean_distance_from_Ta_to_its_6_nearest_O_Å": [2.093, 2.099, 2.105]}, "(0/-1)_between_different_centres_above_the_valence_band_eV": [4.964, 4.937, 4.924], "(-1/-2)_between_different_centres_above_the_valence_band_eV": [5.337, 5.214, 5.09]}, "biaxial_strain_on_(0 0 1)": {"strain_%": [-2.0, -1.0, 0.0, 1.0, 2.0], "stress_GPa": [-10.21, -4.89, 0.0, 4.36, 8.01], "volume_change_per_unit_strain": 1.42, "band_gap_eV": [5.648, 5.638, 5.627, 5.625, 5.643], "rise_of_the_valence_top_beyond_its_mean_slope_meV": [0, -1, 0, -4, -19], "charge_0": {"change_in_formation_energy_meV": [-312, -134, 0, 82, 95], "mean_distance_from_Al_to_its_6_nearest_O_Å": [1.982, 1.985, 1.989, 1.995, 2.001], "mean_distance_from_Ta_to_its_5_nearest_O_Å": [1.997, 1.998, 1.997, 1.996, 1.99]}, "charge_-1": {"change_in_formation_energy_meV": [-324, -144, 0, 114, 198], "mean_distance_from_Al_to_its_4_nearest_O_Å": [1.882, 1.89, 1.898, 1.904, 1.909], "mean_distance_from_Ta_to_its_6_nearest_O_Å": [2.077, 2.084, 2.091, 2.097, 2.101]}, "charge_-2": {"change_in_formation_energy_meV": [-72, -7, 0, -39, -114], "mean_distance_from_Al_to_its_6_nearest_O_Å": [1.964, 1.966, 1.968, 1.97, 1.972], "mean_distance_from_Ta_to_its_6_nearest_O_Å": [2.087, 2.093, 2.099, 2.105, 2.109]}, "(0/-1)_between_different_centres_above_the_valence_band_eV": [4.924, 4.927, 4.937, 4.968, 5.039], "(-1/-2)_between_different_centres_above_the_valence_band_eV": [5.467, 5.351, 5.214, 5.062, 4.902], "notes": ["At +2%, the two levels of the charge -1 are in reverse order, so these forms give it no stable range there, though another of its centres might."]}, "uniaxial_stress_along_[1 0 0]": {"strain_%": [-1.0, 0.0, 1.0], "stress_GPa": [-3.24, 0.0, 2.98], "volume_change_per_unit_strain": 0.55, "band_gap_eV": [5.607, 5.627, 5.648], "charge_0": {"change_in_formation_energy_meV": [9, 0, -31], "mean_distance_from_Al_to_its_6_nearest_O_Å": [1.99, 1.989, 1.987], "mean_distance_from_Ta_to_its_5_nearest_O_Å": [2.0, 1.997, 1.994]}, "charge_-1": {"change_in_formation_energy_meV": [-51, 0, 38], "mean_distance_from_Al_to_its_4_nearest_O_Å": [1.894, 1.898, 1.901], "mean_distance_from_Ta_to_its_6_nearest_O_Å": [2.089, 2.091, 2.093]}, "charge_-2": {"change_in_formation_energy_meV": [-13, 0, -10], "mean_distance_from_Al_to_its_6_nearest_O_Å": [1.97, 1.968, 1.966], "mean_distance_from_Ta_to_its_6_nearest_O_Å": [2.099, 2.099, 2.099]}, "(0/-1)_between_different_centres_above_the_valence_band_eV": [4.876, 4.937, 5.006], "(-1/-2)_between_different_centres_above_the_valence_band_eV": [5.252, 5.214, 5.166]}}, "run_times": ["HSE06 relaxation and search for lower states of the perfect supercell, in the DFT code (144 atoms): 38 s on one H100.", "HSE06 relaxation and search for lower states, in the DFT code, 3 runs (144 atoms): 39 to 62 s each on one H100.", "HSE06 relaxations and searches for lower states under strain of the perfect supercell, in the DFT code, 2 runs (144 atoms): 71 to 140 s each on one H200.", "HSE06 relaxations and searches for lower states under strain of the perfect supercell, in the DFT code (144 atoms): 72 s on one H100.", "HSE06 relaxations and searches for lower states under strain, in the DFT code, 3 runs (144 atoms): 259 to 460 s each on one H100.", "DD-r²SCAN relaxation and search for lower states of the perfect supercell, in the DFT code (144 atoms): 51 s on one H100.", "DD-r²SCAN relaxation and search for lower states, in the DFT code, 3 runs (144 atoms): 56 to 102 s each on one H100.", "r²SCAN relaxation and search for lower states of the perfect supercell, in the DFT code (144 atoms): 185 s on 8 vCPUs (AMD EPYC).", "r²SCAN relaxation and search for lower states, in the DFT code, 3 runs (144 atoms): 355 to 1,034 s each on 8 vCPUs (AMD EPYC 9755)."]}